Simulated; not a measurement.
{"formula": "SrPdIn2Si", "space_group": "I4mm", "property": "plasma frequency and Fermi velocity", "method": {"name": "r²SCAN", "program": "The DFT code and BoltzTraP2 26.3.1", "known_error": "In our tests on 28 metals, its plasma frequencies missed the measured ones by 13% in the median and were mostly too high, most of all in the magnets Fe and FeSn, at 1.7 and 2.6 times the measured."}, "notes": ["BoltzTraP2 interpolated the bands from 180 irreducible k-points. The sums over the Fermi surface are at 300 K, without spin–orbit coupling. The plasma frequency is Drude's, unscreened. All electrons are taken to have one mean free path λ, which isn't calculated. Correlations that make electrons heavier are left out."], "values": {"plasma_frequency_eV": 5.17, "rms_fermi_velocity_1e5_m_per_s": 8.14, "resistivity_times_mean_free_path_1e-16_ohm_m2": 15.2, "lowest_plasma_frequency_eV": 5.04, "highest_plasma_frequency_eV": 5.23, "resistivity_times_mean_free_path_along_best_axis_1e-16_ohm_m2": 15.1, "resistivity_times_mean_free_path_along_worst_axis_1e-16_ohm_m2": 15.4}, "structure": {"cell": {"a": 4.449, "c": 11.624}, "sites": [["Sr", "2a", 0, 0, 0], ["Pd", "2a", 0, 0, 0.3873], ["In", "4b", 0, 0.5, 0.249], ["Si", "2a", 0, 0, 0.5917]], "relaxed_in": "r²SCAN", "starting_structure": "a guess, made by putting other elements into a known structure and scaling its cell"}, "ground_state": {"method": "r²SCAN", "program": "dft", "energy_above_hull_meV_per_atom": 21, "magnetic_order": "none"}, "notes_on_the_results": {"notes": ["The plasma frequency is 5.23 eV in the ab plane and 5.04 along c, with a root mean square of 5.17. On their own k-mesh, these sums have 0.35 states per eV and atom at the Fermi level.", "The resistivity times λ is 15.1 × 10⁻¹⁶ Ω m² in the ab plane and 15.4 along c, with a harmonic mean of 15.2."]}, "run_times": {"this_property": ["r²SCAN single point with band energies, 3 runs (5 atoms, 400 k-points): from 13 s (bands at 87 k-points) to 40 s (bands at 320 k-points) on 4 vCPUs (AMD EPYC), summing to 78 s.", "BoltzTraP2, band interpolation and Boltzmann transport, 2 runs (5 atoms, 3 bands): 10 s (87 irreducible k-points) and 12 s (180 irreducible k-points) on 4 vCPUs (AMD EPYC).", "Together these used 6.7 vCPU-minutes."]}}